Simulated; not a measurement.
{"series": "The (100) films of Cu (fcc), with F on the upper face", "what_changes": "the thickness", "about": "These values are gathered from the members' own records, and the series may have further members that aren't given here. A pair of members is compared in the methods that have both. The methods disagree on it if two put it in opposite orders, each by more than any stated margin, and it's otherwise too close to tell if one is within that margin. Signs are counted likewise. A percentage is null where the mean size is within the margin. Agreement between methods doesn't show that they're right.", "quantities": [{"quantity": "the ballistic conductance per area along [011], in 1/(fΩ m²)", "methods_and_checks": ["Plane-wave DFT in VASP, for perfect, free-standing cuts through the crystal, relaxed in r²SCAN, and scaled to each other method's lattice. The cover has one atom in every 2 repeats of the bare film, or 7.8 per nm². It's perfectly ordered, so it changes the bands but scatters nothing. Its atoms lie 3.6 Å apart, in rows that are 3.6 Å apart and run at 45° to [011] and 0° to [001]. Sizes are nominal. The ballistic conductance counts the open channels at 300 K, and isn't a resistivity. It hasn't been checked against measurements."], "members": [{"member": "0.72 nm, of Cu8F", "r²SCAN": 0.629, "PBEsol": 0.633, "RPBE": 0.589}, {"member": "1.07 nm, of Cu12F", "r²SCAN": 0.556, "PBEsol": 0.561, "RPBE": 0.557}], "agreement": {"margin": 0.04, "all methods": {"on_each_member's_sign": {"agree": 2, "disagree": 0}, "on_each_pair's_order": {"agree": 0, "disagree": 0, "too_close_to_tell": 1}}, "PBEsol against r²SCAN": {"on_each_member's_sign": {"agree": 2, "disagree": 0}, "on_each_pair's_order": {"agree": 1, "disagree": 0}, "mean_difference": 0.0045, "mean_absolute_difference_as_percent_of_the_mean_size": 0.8, "mean_absolute_difference_in_changes_between_members_as_percent_of_their_mean_size": 1.4}, "RPBE against r²SCAN": {"on_each_member's_sign": {"agree": 2, "disagree": 0}, "on_each_pair's_order": {"agree": 0, "disagree": 0, "too_close_to_tell": 1}, "mean_difference": -0.0195, "mean_absolute_difference_as_percent_of_the_mean_size": 3.5, "mean_absolute_difference_in_changes_between_members_as_percent_of_their_mean_size": 56.2}}}, {"quantity": "the ballistic conductance per area along [001], in 1/(fΩ m²)", "methods_and_checks": ["Plane-wave DFT in VASP, for perfect, free-standing cuts through the crystal, relaxed in r²SCAN, and scaled to each other method's lattice. The cover has one atom in every 2 repeats of the bare film, or 7.8 per nm². It's perfectly ordered, so it changes the bands but scatters nothing. Its atoms lie 3.6 Å apart, in rows that are 3.6 Å apart and run at 45° to [011] and 0° to [001]. Sizes are nominal. The ballistic conductance counts the open channels at 300 K, and isn't a resistivity. It hasn't been checked against measurements."], "members": [{"member": "0.72 nm, of Cu8F", "r²SCAN": 0.618, "PBEsol": 0.624, "RPBE": 0.576}, {"member": "1.07 nm, of Cu12F", "r²SCAN": 0.565, "PBEsol": 0.568, "RPBE": 0.568}], "agreement": {"margin": 0.03, "all methods": {"on_each_member's_sign": {"agree": 2, "disagree": 0}, "on_each_pair's_order": {"agree": 0, "disagree": 0, "too_close_to_tell": 1}}, "PBEsol against r²SCAN": {"on_each_member's_sign": {"agree": 2, "disagree": 0}, "on_each_pair's_order": {"agree": 1, "disagree": 0}, "mean_difference": 0.0045, "mean_absolute_difference_as_percent_of_the_mean_size": 0.8, "mean_absolute_difference_in_changes_between_members_as_percent_of_their_mean_size": 5.7}, "RPBE against r²SCAN": {"on_each_member's_sign": {"agree": 2, "disagree": 0}, "on_each_pair's_order": {"agree": 0, "disagree": 0, "too_close_to_tell": 1}, "mean_difference": -0.0195, "mean_absolute_difference_as_percent_of_the_mean_size": 3.8, "mean_absolute_difference_in_changes_between_members_as_percent_of_their_mean_size": 84.9}}}, {"quantity": "the adsorption energy over half a molecule, in eV", "methods_and_checks": ["Plane-wave DFT in VASP, for perfect, free-standing cuts through the crystal, relaxed in r²SCAN, and scaled to each other method's lattice. The cover has one atom in every 2 repeats of the bare film, or 7.8 per nm². It's perfectly ordered, so it changes the bands but scatters nothing. Its atoms lie 3.6 Å apart, in rows that are 3.6 Å apart and run at 45° to [011] and 0° to [001]. Sizes are nominal. The ballistic conductance counts the open channels at 300 K, and isn't a resistivity. It hasn't been checked against measurements."], "members": [{"member": "0.72 nm, of Cu8F", "r²SCAN": -3.25, "PBEsol": -2.98, "RPBE": -2.76}, {"member": "1.07 nm, of Cu12F", "r²SCAN": -3.21, "PBEsol": -2.94, "RPBE": -2.72}], "agreement": {"margin": 0.03, "all methods": {"on_each_member's_sign": {"agree": 2, "disagree": 0}, "on_each_pair's_order": {"agree": 1, "disagree": 0}}, "PBEsol against r²SCAN": {"on_each_member's_sign": {"agree": 2, "disagree": 0}, "on_each_pair's_order": {"agree": 1, "disagree": 0}, "mean_difference": 0.27, "mean_absolute_difference_as_percent_of_the_mean_size": 8.4, "mean_absolute_difference_in_changes_between_members_as_percent_of_their_mean_size": 0.0}, "RPBE against r²SCAN": {"on_each_member's_sign": {"agree": 2, "disagree": 0}, "on_each_pair's_order": {"agree": 1, "disagree": 0}, "mean_difference": 0.49, "mean_absolute_difference_as_percent_of_the_mean_size": 15.2, "mean_absolute_difference_in_changes_between_members_as_percent_of_their_mean_size": 0.0}}}]}